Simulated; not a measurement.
{"series": "Wet etching by HF with acetic acid, with 3 further water molecules: Si–OSiH₃, with OH or OSiH₃ on the centre", "what_changes": "the number of OSiH₃ groups on the centre", "about": "These values are gathered from the members' own records, and the series may have further members that aren't given here. A pair of members is compared in the methods that have both. The methods disagree on it if two put it in opposite orders, each by more than any stated margin, and it's otherwise too close to tell if one is within that margin. Signs are counted likewise. A percentage is null where the mean size is within the margin. Agreement between methods doesn't show that they're right.", "quantities": [{"quantity": "the free-energy barrier at 25 °C, in kJ/mol, as the largest rise from the separate reactants, their complex or an intermediate", "methods_and_checks": ["Each cluster is a free molecule, whose name gives the bond that breaks after a dash, or as atoms 1 and 2 of its SMILES, and one step's rate isn't a film's etch rate. The functionals' values are def2-TZVPD single points by PySCF 2.15.1, in SMD water unless another continuum is named, on B3LYP-D4's structures, which a learned potential proposed, and with B3LYP-D4's vibrations. Any CCSD(T) is Psi4 1.11's DLPNO, with MP2's correction to the basis limit and ωB97M-V's solvation. The separate reactants are the cluster alone, and the etchant with its waters, each at 1 mol/L but for water, which is pure. Every method's barrier is along the path whose top is the lowest found by ωB97M-V, though it may start from a minimum beside that path, and every method's highest free energy is on that same path, which needn't be the lowest by the other methods. These calculations missed their check against measurements. ωB97M-V's barriers are 13 kJ/mol (17%) off on average for molecules in water, and order 49 of 53 clearly different pairs rightly, but its differences are about as far off as the measured ones are large. Against films' etch rates it's 27 kJ/mol (30%) off for Si, Ge and their compounds, and 44 (54%) too low for metals' oxides. It orders only 24 of 35 clear pairs of films rightly, and wrongly makes nitride faster than silica in dilute HF, and Ge slower than Si in H₂O₂.", "The etchant's parts start together, and the cost of bringing them together from a dilute bath is left out."], "members": [{"member": "Si(OH)₃–OSiH₃", "note": "Associative. Its zero leaves out the coming together of C₂H₄O₂ and HF from a dilute bath, whose free energy is +5 kJ/mol by ωB97M-V at 1 mol/L, from three waters round each. Its record lists a doubt.", "ωB97M-V": 46.2, "PBE0-D3(BJ)": 47.1, "r²SCAN-D4": 39.1, "LC-ωPBE-D3(BJ)": 49.0, "ωB97M-V in C-PCM": 54.7}, {"member": "Si(OSiH₃)(OH)₂–OSiH₃", "note": "Associative. Its zero leaves out the coming together of C₂H₄O₂ and HF from a dilute bath, whose free energy is +5 kJ/mol by ωB97M-V at 1 mol/L, from three waters round each.", "ωB97M-V": 54.3, "PBE0-D3(BJ)": 56.5, "r²SCAN-D4": 45.8, "LC-ωPBE-D3(BJ)": 58.1, "ωB97M-V in C-PCM": 64.1}, {"member": "Si(OSiH₃)₂(OH)–OSiH₃", "note": "Associative. Its zero leaves out the coming together of C₂H₄O₂ and HF from a dilute bath, whose free energy is +5 kJ/mol by ωB97M-V at 1 mol/L, from three waters round each.", "ωB97M-V": 50.1, "PBE0-D3(BJ)": 54.5, "r²SCAN-D4": 42.5, "LC-ωPBE-D3(BJ)": 55.3, "ωB97M-V in C-PCM": 59.7}], "agreement": {"margin": 4.0, "all methods": {"on_each_member's_sign": {"agree": 3, "disagree": 0}, "on_each_pair's_order": {"agree": 1, "disagree": 0, "too_close_to_tell": 2}}, "PBE0-D3(BJ) against ωB97M-V": {"on_each_member's_sign": {"agree": 3, "disagree": 0}, "on_each_pair's_order": {"agree": 1, "disagree": 0, "too_close_to_tell": 2}, "mean_difference": 2.5, "mean_absolute_difference_as_percent_of_the_mean_size": 5.0, "mean_absolute_difference_in_changes_between_members_as_percent_of_their_mean_size": 43.2}, "r²SCAN-D4 against ωB97M-V": {"on_each_member's_sign": {"agree": 3, "disagree": 0}, "on_each_pair's_order": {"agree": 1, "disagree": 0, "too_close_to_tell": 2}, "mean_difference": -7.73, "mean_absolute_difference_as_percent_of_the_mean_size": 15.4, "mean_absolute_difference_in_changes_between_members_as_percent_of_their_mean_size": 17.3}, "LC-ωPBE-D3(BJ) against ωB97M-V": {"on_each_member's_sign": {"agree": 3, "disagree": 0}, "on_each_pair's_order": {"agree": 1, "disagree": 0, "too_close_to_tell": 2}, "mean_difference": 3.93, "mean_absolute_difference_as_percent_of_the_mean_size": 7.8, "mean_absolute_difference_in_changes_between_members_as_percent_of_their_mean_size": 29.6}, "ωB97M-V in C-PCM against ωB97M-V": {"on_each_member's_sign": {"agree": 3, "disagree": 0}, "on_each_pair's_order": {"agree": 2, "disagree": 0, "too_close_to_tell": 1}, "mean_difference": 9.3, "mean_absolute_difference_as_percent_of_the_mean_size": 18.5, "mean_absolute_difference_in_changes_between_members_as_percent_of_their_mean_size": 16.0}}}, {"quantity": "the path's highest free energy above the separate reactants at 25 °C, in kJ/mol", "methods_and_checks": ["Each cluster is a free molecule, whose name gives the bond that breaks after a dash, or as atoms 1 and 2 of its SMILES, and one step's rate isn't a film's etch rate. The functionals' values are def2-TZVPD single points by PySCF 2.15.1, in SMD water unless another continuum is named, on B3LYP-D4's structures, which a learned potential proposed, and with B3LYP-D4's vibrations. Any CCSD(T) is Psi4 1.11's DLPNO, with MP2's correction to the basis limit and ωB97M-V's solvation. The separate reactants are the cluster alone, and the etchant with its waters, each at 1 mol/L but for water, which is pure. Every method's barrier is along the path whose top is the lowest found by ωB97M-V, though it may start from a minimum beside that path, and every method's highest free energy is on that same path, which needn't be the lowest by the other methods. These calculations missed their check against measurements. ωB97M-V's barriers are 13 kJ/mol (17%) off on average for molecules in water, and order 49 of 53 clearly different pairs rightly, but its differences are about as far off as the measured ones are large. Against films' etch rates it's 27 kJ/mol (30%) off for Si, Ge and their compounds, and 44 (54%) too low for metals' oxides. It orders only 24 of 35 clear pairs of films rightly, and wrongly makes nitride faster than silica in dilute HF, and Ge slower than Si in H₂O₂.", "The etchant's parts start together, and the cost of bringing them together from a dilute bath is left out."], "members": [{"member": "Si(OH)₃–OSiH₃", "ωB97M-V": 46.2, "PBE0-D3(BJ)": 47.1, "r²SCAN-D4": 39.1, "LC-ωPBE-D3(BJ)": 49.0, "ωB97M-V in C-PCM": 54.7}, {"member": "Si(OSiH₃)(OH)₂–OSiH₃", "ωB97M-V": 54.3, "PBE0-D3(BJ)": 56.5, "r²SCAN-D4": 45.8, "LC-ωPBE-D3(BJ)": 58.1, "ωB97M-V in C-PCM": 64.1}, {"member": "Si(OSiH₃)₂(OH)–OSiH₃", "ωB97M-V": 50.1, "PBE0-D3(BJ)": 54.5, "r²SCAN-D4": 42.5, "LC-ωPBE-D3(BJ)": 55.3, "ωB97M-V in C-PCM": 59.7}], "agreement": {"margin": 4.0, "all methods": {"on_each_member's_sign": {"agree": 3, "disagree": 0}, "on_each_pair's_order": {"agree": 1, "disagree": 0, "too_close_to_tell": 2}}, "PBE0-D3(BJ) against ωB97M-V": {"on_each_member's_sign": {"agree": 3, "disagree": 0}, "on_each_pair's_order": {"agree": 1, "disagree": 0, "too_close_to_tell": 2}, "mean_difference": 2.5, "mean_absolute_difference_as_percent_of_the_mean_size": 5.0, "mean_absolute_difference_in_changes_between_members_as_percent_of_their_mean_size": 43.2}, "r²SCAN-D4 against ωB97M-V": {"on_each_member's_sign": {"agree": 3, "disagree": 0}, "on_each_pair's_order": {"agree": 1, "disagree": 0, "too_close_to_tell": 2}, "mean_difference": -7.73, "mean_absolute_difference_as_percent_of_the_mean_size": 15.4, "mean_absolute_difference_in_changes_between_members_as_percent_of_their_mean_size": 17.3}, "LC-ωPBE-D3(BJ) against ωB97M-V": {"on_each_member's_sign": {"agree": 3, "disagree": 0}, "on_each_pair's_order": {"agree": 1, "disagree": 0, "too_close_to_tell": 2}, "mean_difference": 3.93, "mean_absolute_difference_as_percent_of_the_mean_size": 7.8, "mean_absolute_difference_in_changes_between_members_as_percent_of_their_mean_size": 29.6}, "ωB97M-V in C-PCM against ωB97M-V": {"on_each_member's_sign": {"agree": 3, "disagree": 0}, "on_each_pair's_order": {"agree": 2, "disagree": 0, "too_close_to_tell": 1}, "mean_difference": 9.3, "mean_absolute_difference_as_percent_of_the_mean_size": 18.5, "mean_absolute_difference_in_changes_between_members_as_percent_of_their_mean_size": 16.0}}}]}